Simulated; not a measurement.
{"property": "how strain changes a point defect's energies", "host": "wurtzite AlN", "formula": "AlN", "defect": "Zr on a site of Al paired with a vacancy of Al", "symbol": "Zr_Al–v_Al", "method": "Plane-wave PAW DFT, in a supercell of 300 sites with one k-point at Γ, Gaussian smearing of 0.01 eV and no symmetry, at 0 K and without vibrations, dispersion or spin–orbit coupling. Each charge starts from its own lowest site, structure and spin, which a search of many sites, rebonded shapes and random moves had found in r²SCAN and HSE06, without strain and with an older build. HSE06 relaxed the atoms to 0.005 eV/Å without strain, and to 0.01 at each strain of the series. DD-r²SCAN and r²SCAN each moved the atoms again, without strain. Each method has its own lattice and elastic constants, and its cutoff's middle is 510 eV in HSE06, 570 eV in DD-r²SCAN and 570 eV in r²SCAN. DD-r²SCAN is a dielectric-dependent global hybrid on r²SCAN, whose 23.6% of exact exchange is the inverse of r²SCAN's optical permittivity. G₀W₀ gives only the slope of the host's gap, on r²SCAN's orbitals and lattice and among 6×6×2 k-points, and warned that its gap or screening isn't converged. Each relaxed cell was searched for lower electronic states, with an open shell's net spin held. A strained one starts from the unstrained structure and magnetic order, so another form may come lower under strain. Dipoles come from the stress less the perfect supercell's, averaged over the defect's own symmetry. Charged formation energies have Kumagai and Oba's correction, with r²SCAN's static permittivity and its slope in the strain. Their dipoles take the band edge's own slope, in place of the program's estimated offset.", "known_error": "Against measurements, and as a share of their mean size, HSE06 missed the volumes of 12 dopants in Si, Ge, GaAs and diamond by 20% on average, the pressure shifts of 16 levels in Si, Ge, GaAs and InP by 19%, and the traceless dipoles of 6 defects in Si and diamond by 26%, with every clear sign right. Most of those levels' shifts are largely the band's own. No other host was checked, and so no oxide or nitride.", "definitions": "Strain and stress are positive in tension. The conventional cell's a lies along x and its b in the plane of x and y, and tensors are listed as xx, yy, zz, yz, xz and xy. The elastic dipole is minus the formation energy's slope in the strain, with the atoms' chemical potentials fixed. The relaxation volume is that energy's slope in the pressure, where 1 Å³ is 6.24 meV/GPa. It's the crystal's change of volume at a fixed number of sites. An atom's listed neighbours are only its nearest, and may leave out bonds that are over about a tenth longer. So these volumes and the series leave out the new site that a vacancy's atom may take elsewhere, which its formation volume and enthalpy would include. A charged defect's values depend on where its electrons go, and have the Fermi level tied to the valence band's top unless they name the conduction band. Where a strain splits either edge, dipoles and slopes take its mean, while the series takes the highest valence state and the lowest conduction one. Under biaxial strain the crystal is a film on the named plane with a free face, and under uniaxial stress a bar along the named direction with free sides, both by linear elasticity. Slopes are for the printed orientation under each equivalent plane or direction. The series takes at each sign the one that lowers the energy most, as if the defect could turn. Each charge is oriented and turned by itself, so the difference of two charges' printed slopes needn't be a level's. The values hold only for the printed form and its copies under the host's symmetry. Any form on an unlike site or along an unlike bond (basal instead of along c, or the reverse) wasn't strained, though it can lie close in energy and have slopes of the other sign.", "notes": ["By the search it can also take the charge +1 and +2, at which it wasn't strained."], "host_crystal": {"space_group": "P6_3mc", "a_b_c_Å": {"HSE06": [3.105, 3.105, 4.968], "DD-r²SCAN": [3.094, 3.094, 4.951], "r²SCAN": [3.107, 3.107, 4.979]}, "volume_per_atom_Å3": {"HSE06": 10.37, "DD-r²SCAN": 10.26, "r²SCAN": 10.41}, "bulk_modulus_GPa": {"HSE06": 212, "DD-r²SCAN": 220, "r²SCAN": 210}, "elastic_constants_in_HSE06_GPa": {"C11": 406, "C12": 140, "C13": 110, "C33": 381, "C44": 123, "C66": 133}, "band_gap_eV": {"HSE06": 5.62, "DD-r²SCAN": 6.79, "r²SCAN": 4.91}, "gap_under_pressure_meV_per_GPa": {"HSE06": 43.7, "DD-r²SCAN": 43.8, "r²SCAN": 42.1, "G₀W₀": 47.5}, "dipole_to_add_per_unit_charge_for_the_conduction_band_in_HSE06_eV": [12.2, 12.2, 4.4, 0.0, 0.0, 0.0]}, "states": [{"charge": 0, "net_spin_μB": 2, "structure_in_HSE06": {"point_group_within_0.04_Å": "m", "in_words": "One Zr has 3 N at 1.95 to 2.06 Å, 1 N at 2.23 Å and 1 N at 2.56 Å, and lies 0.39 Å from a site of Al, which in the perfect crystal has 4 neighbours at a mean 1.89 Å. A site of Al, which in the perfect crystal has 4 neighbours at a mean 1.89 Å, is empty, with 4 N at 2.02 to 2.16 Å from its middle. The largest moments, in μB, are 0.73 on N and 0.73 on N.", "nearest_atoms_Å": ["Zr 0.73 0.42 1.05", "N -0.95 -0.55 0.96", "N 0.97 0.56 -1.49", "N 2.54 -0.54 0.78", "N 0.80 2.47 0.78", "N -0.73 -2.48 -1.71", "N -2.51 0.60 -1.71", "N 0.82 0.47 3.28"]}, "Bader_charges_and_volumes_in_HSE06": "Zr +2.37 e and 11.2 Å³; the perfect host's Al +2.48 e and 3.7 Å³; the perfect host's N -2.48 e and 17.0 Å³", "elastic_dipole_eV": {"HSE06": [19.2, 19.5, 4.0, -1.5, -2.6, -0.3], "DD-r²SCAN": [20.1, 20.4, 4.2, -1.7, -2.9, -0.2], "r²SCAN": [18.8, 19.0, 4.2, -1.6, -2.7, -0.2]}, "relaxation_volume_Å3": {"HSE06": 10.3, "DD-r²SCAN": 10.3, "r²SCAN": 10.2}, "slopes_of_the_formation_energy": {"meV_per_%_of_biaxial_strain": {"(0 0 1)": {"HSE06": -364, "DD-r²SCAN": -380, "r²SCAN": -355}}, "meV_per_%_of_strain_under_uniaxial_stress": {"[1 0 0], [1 1 0]": {"HSE06": -127, "DD-r²SCAN": -134, "r²SCAN": -125}, "[0 1 0]": {"HSE06": -133, "DD-r²SCAN": -139, "r²SCAN": -130}}}}, {"charge": -1, "net_spin_μB": 1, "structure_in_HSE06": {"point_group_within_0.04_Å": "1", "in_words": "One Zr has 3 N at 1.93 to 2.07 Å, 1 N at 2.26 Å and 1 N at 2.51 Å, and lies 0.42 Å from a site of Al, which in the perfect crystal has 4 neighbours at a mean 1.89 Å. A site of Al, which in the perfect crystal has 4 neighbours at a mean 1.89 Å, is empty, with 4 N at 2.04 to 2.16 Å from its middle. The host's other largest moves are N by 0.31 Å. The largest moments, in μB, are 0.72 on N.", "nearest_atoms_Å": ["Zr -0.74 0.42 1.03", "N 0.92 -0.56 1.07", "N -1.00 0.57 -1.46", "N 2.44 0.55 -1.66", "N -2.54 -0.55 0.80", "N -0.79 2.48 0.80", "N 0.73 -2.48 -1.70", "N -0.83 0.48 3.29"]}, "Bader_charges_and_volumes_in_HSE06": "Zr +2.37 e and 11.3 Å³", "elastic_dipole_eV": {"HSE06": [24.2, 23.1, -3.3, -1.5, 2.3, 0.5], "DD-r²SCAN": [25.2, 24.1, -3.2, -1.7, 2.5, 0.6], "r²SCAN": [23.7, 22.2, -3.1, -1.5, 2.2, 0.0]}, "relaxation_volume_Å3": {"HSE06": 10.2, "DD-r²SCAN": 10.3, "r²SCAN": 10.1}, "relaxation_volume_with_the_Fermi_level_at_the_conduction_band_Å3": {"HSE06": 3.2, "DD-r²SCAN": 3.3, "r²SCAN": 3.3}, "slopes_of_the_formation_energy": {"meV_per_%_of_biaxial_strain": {"(0 0 1)": {"HSE06": -491, "DD-r²SCAN": -511, "r²SCAN": -476}}, "meV_per_%_of_strain_under_uniaxial_stress": {"[1 0 0]": {"HSE06": -182, "DD-r²SCAN": -189, "r²SCAN": -179}, "[1 1 0]": {"HSE06": -177, "DD-r²SCAN": -185, "r²SCAN": -165}, "[0 1 0]": {"HSE06": -165, "DD-r²SCAN": -172, "r²SCAN": -165}}}}, {"charge": -2, "net_spin_μB": 0, "structure_in_HSE06": {"point_group_within_0.1_Å": "m", "in_words": "One Zr has 1 N at 1.92 Å, 2 N at 2.07 Å, 1 N at 2.29 Å and 1 N at 2.47 Å, and lies 0.46 Å from a site of Al, which in the perfect crystal has 4 neighbours at a mean 1.89 Å. A site of Al, which in the perfect crystal has 4 neighbours at a mean 1.89 Å, is empty, with 4 N at 2.06 to 2.17 Å from its middle. The host's other largest moves are N by 0.35 Å.", "nearest_atoms_Å": ["Zr -0.73 -0.42 1.02", "N 0.92 0.53 1.15", "N -1.01 -0.58 -1.43", "N -2.55 0.56 0.82", "N -0.79 -2.49 0.82", "N 0.72 2.42 -1.65", "N 2.46 -0.58 -1.65", "N -0.84 -0.49 3.31"]}, "Bader_charges_and_volumes_in_HSE06": "Zr +2.37 e and 11.3 Å³", "elastic_dipole_eV": {"HSE06": [28.7, 30.2, -10.8, 1.4, 2.4, -1.3], "DD-r²SCAN": [29.9, 31.4, -10.8, 1.5, 2.6, -1.3], "r²SCAN": [28.4, 29.9, -11.0, 1.4, 2.5, -1.3]}, "relaxation_volume_Å3": {"HSE06": 10.8, "DD-r²SCAN": 10.9, "r²SCAN": 10.8}, "relaxation_volume_with_the_Fermi_level_at_the_conduction_band_Å3": {"HSE06": -3.2, "DD-r²SCAN": -3.1, "r²SCAN": -2.7}, "slopes_of_the_formation_energy": {"meV_per_%_of_biaxial_strain": {"(0 0 1)": {"HSE06": -651, "DD-r²SCAN": -674, "r²SCAN": -644}}, "meV_per_%_of_strain_under_uniaxial_stress": {"[1 0 0], [1 1 0]": {"HSE06": -222, "DD-r²SCAN": -230, "r²SCAN": -220}, "[0 1 0]": {"HSE06": -250, "DD-r²SCAN": -259, "r²SCAN": -249}}}}], "levels": [{"transition": "(0/-1)", "above_the_valence_band_eV": {"HSE06": 1.98, "DD-r²SCAN": 2.57, "r²SCAN": 1.44}, "growth_of_its_distance_from_the_valence_band_meV_per_GPa": {"HSE06": 0, "DD-r²SCAN": 0, "r²SCAN": -1}, "growth_of_its_distance_from_the_conduction_band_meV_per_GPa": {"HSE06": 44, "DD-r²SCAN": 44, "r²SCAN": 43}}, {"transition": "(-1/-2)", "above_the_valence_band_eV": {"HSE06": 2.45, "DD-r²SCAN": 3.05, "r²SCAN": 1.97}, "growth_of_its_distance_from_the_valence_band_meV_per_GPa": {"HSE06": 4, "DD-r²SCAN": 4, "r²SCAN": 4}, "growth_of_its_distance_from_the_conduction_band_meV_per_GPa": {"HSE06": 40, "DD-r²SCAN": 40, "r²SCAN": 38}}], "agreement_of_the_methods": "Each of the defect's volumes and slopes has 3 methods. Of the 18 that aren't close to zero, they agree on every sign, and their range is a median 5% of the largest size.", "series_in_HSE06": {"hydrostatic_pressure": {"volume_change_%": [-1.5, 0.0, 1.5], "pressure_GPa": [3.27, 0.0, -3.08], "band_gap_eV": [5.761, 5.623, 5.485], "charge_0": {"change_in_formation_energy_meV": [200, 0, -208], "mean_distance_from_Zr_to_its_3_nearest_N_Å": [2.019, 2.024, 2.029], "mean_distance_from_an_empty_site_of_Al_to_its_neighbours_Å": [2.063, 2.091, 2.12]}, "charge_-1": {"change_in_formation_energy_meV": [198, 0, -206], "mean_distance_from_Zr_to_its_3_nearest_N_Å": [2.016, 2.021, 2.027], "mean_distance_from_an_empty_site_of_Al_to_its_neighbours_Å": [2.068, 2.095, 2.121]}, "charge_-2": {"change_in_formation_energy_meV": [208, 0, -217], "mean_distance_from_Zr_to_its_3_nearest_N_Å": [2.015, 2.021, 2.026], "mean_distance_from_an_empty_site_of_Al_to_its_neighbours_Å": [2.082, 2.107, 2.132]}, "(0/-1)_above_the_valence_band_eV": [1.976, 1.978, 1.98], "(-1/-2)_above_the_valence_band_eV": [2.463, 2.453, 2.442]}, "biaxial_strain_on_(0 0 1)": {"strain_%": [-2.0, -1.0, 0.0, 1.0, 2.0], "stress_GPa": [-10.51, -5.05, 0.0, 4.65, 8.92], "volume_change_per_unit_strain": 1.42, "band_gap_eV": [6.014, 5.84, 5.623, 5.405, 5.189], "rise_of_the_valence_top_beyond_its_mean_slope_meV": [28, -2, 0, -4, -15], "charge_0": {"change_in_formation_energy_meV": [661, 350, 0, -375, -765], "mean_distance_from_Zr_to_its_3_nearest_N_Å": [2.001, 2.012, 2.024, 2.036, 2.049], "mean_distance_from_an_empty_site_of_Al_to_its_neighbours_Å": [2.028, 2.06, 2.091, 2.122, 2.151]}, "charge_-1": {"change_in_formation_energy_meV": [906, 483, 0, -496, -999], "mean_distance_from_Zr_to_its_3_nearest_N_Å": [1.998, 2.01, 2.021, 2.034, 2.046], "mean_distance_from_an_empty_site_of_Al_to_its_neighbours_Å": [2.033, 2.064, 2.095, 2.125, 2.154]}, "charge_-2": {"change_in_formation_energy_meV": [1213, 648, 0, -650, -1295], "mean_distance_from_Zr_to_its_3_nearest_N_Å": [1.998, 2.009, 2.021, 2.033, 2.045], "mean_distance_from_an_empty_site_of_Al_to_its_neighbours_Å": [2.051, 2.079, 2.107, 2.135, 2.164]}, "(0/-1)_above_the_valence_band_eV": [2.222, 2.111, 1.978, 1.857, 1.744], "(-1/-2)_above_the_valence_band_eV": [2.761, 2.618, 2.453, 2.299, 2.156]}, "uniaxial_stress_along_[1 0 0]_unless_another_is_named": {"strain_%": [-1.0, 0.0, 1.0], "stress_GPa": [-3.53, 0.0, 3.35], "volume_change_per_unit_strain": 0.51, "band_gap_eV": [5.698, 5.623, 5.544], "charge_0": {"direction": ["[1 0 0]", null, "[0 1 0]"], "change_in_formation_energy_meV": [119, 0, -141], "mean_distance_from_Zr_to_its_3_nearest_N_Å": [2.02, 2.024, 2.028], "mean_distance_from_an_empty_site_of_Al_to_its_neighbours_Å": [2.082, 2.091, 2.106]}, "charge_-1": {"direction": ["[0 1 0]", null, "[1 0 0]"], "change_in_formation_energy_meV": [157, 0, -186], "mean_distance_from_Zr_to_its_3_nearest_N_Å": [2.017, 2.021, 2.026], "mean_distance_from_an_empty_site_of_Al_to_its_neighbours_Å": [2.084, 2.095, 2.103]}, "charge_-2": {"direction": ["[1 0 0]", null, "[0 1 0]"], "change_in_formation_energy_meV": [215, 0, -255], "mean_distance_from_Zr_to_its_3_nearest_N_Å": [2.017, 2.021, 2.025], "mean_distance_from_an_empty_site_of_Al_to_its_neighbours_Å": [2.097, 2.107, 2.117]}, "(0/-1)_above_the_valence_band_eV": [2.016, 1.978, 1.932], "(-1/-2)_above_the_valence_band_eV": [2.511, 2.453, 2.384]}}, "run_times": ["HSE06 relaxation and search for lower states of the perfect supercell, in the DFT code (300 atoms): 30 s on one H100.", "HSE06 relaxation and search for lower states, in the DFT code, 3 runs (299 atoms): 33 to 46 s each on one H100.", "HSE06 relaxations and searches for lower states under strain of the perfect supercell, in the DFT code, 4 runs (300 atoms): 50 to 97 s each on one H200.", "HSE06 relaxations and searches for lower states under strain, in the DFT code, 3 runs (299 atoms): 202 to 244 s each on one H100.", "DD-r²SCAN relaxation and search for lower states of the perfect supercell, in the DFT code (300 atoms): 43 s on one H200.", "DD-r²SCAN relaxation and search for lower states, in the DFT code, 3 runs (299 atoms): 49 to 82 s each on one H100.", "r²SCAN relaxation and search for lower states of the perfect supercell, in the DFT code (300 atoms): 66 s on 16 vCPUs (AMD EPYC).", "r²SCAN relaxation and search for lower states, in the DFT code, 3 runs (299 atoms): 104 to 346 s each on 16 vCPUs (AMD EPYC, Intel Xeon)."]}